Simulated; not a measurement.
{"series": "Interstitials diffusing along the coincidence interface of Al-terminated θ-CuAl2(001) with O-terminated α-quartz SiO2(0001)", "what_changes": "the moving element", "about": "These values are gathered from the members' own records, and the series may have further members that aren't given here. A pair of members is compared in the methods that have both. The methods disagree on it if two put it in opposite orders, each by more than any stated margin, and it's otherwise too close to tell if one is within that margin. Signs are counted likewise. A percentage is null where the mean size is within the margin. Agreement between methods doesn't show that they're right.", "quantities": [{"quantity": "migration barrier in the easiest direction, in eV", "methods_and_checks": ["r²SCAN forms and saddles in the DFT code, from a learned potential's search, with the other methods as single points on those structures, scaled to their own lattices. They're at 0 K, with one defect in a small periodic cell. Each migration barrier counts from the lowest state in its own cell, so an interface that binds the mover can have a higher one than the crystal and still carry more. A migration barrier leaves out the cost of forming the defect. Antisites weren't sought beside a guest, while one of the host's own defects stands for any small group that was found with that atom less or more. Guests weren't tried inside the liner or cap. This sort missed its lab check, of activation energies along wires' interfaces. Differences between liners or caps were off by 0.39 eV, or 128% of their measured size. Real liners and caps are often amorphous, and ours are crystals."], "members": [{"member": "H as an interstitial", "r²SCAN": 1.03, "PBEsol": 0.94, "RPBE": 0.92}, {"member": "B as an interstitial", "note": "For B as an interstitial, at the interface: its lowest form also has O of the clean cell over 0.7 Å from any site, as when the guest pushes an atom aside or takes its place, or the other material flexes.", "r²SCAN": 1.43, "PBEsol": 1.12, "RPBE": 1.28}, {"member": "C as an interstitial", "note": "For C as an interstitial, at the interface: its lowest form also has Cu and O of the clean cell over 0.7 Å from any site, as when the guest pushes an atom aside or takes its place, or the other material flexes. Its routes don't pass that form, so its barriers assume equilibrium between the forms, and leaving it may take more.", "r²SCAN": 1.8, "PBEsol": 1.49, "RPBE": 1.66}, {"member": "N as an interstitial", "note": "For N as an interstitial, at the interface: its lowest form also has Al, Cu and O of the clean cell over 0.7 Å from any site, as when the guest pushes an atom aside or takes its place, or the other material flexes. The relaxed hops of its routes don't pass that form, so its barriers assume equilibrium between the forms, and leaving it may take more.", "r²SCAN": 2.39, "PBEsol": 2.12, "RPBE": 1.97}, {"member": "O as an interstitial", "note": "For O as an interstitial, at the interface: its lowest form also has Al, Cu and O of the clean cell over 0.7 Å from any site, as when the guest pushes an atom aside or takes its place, or the other material flexes. Its routes don't pass that form, so its barriers assume equilibrium between the forms, and leaving it may take more.", "r²SCAN": 2.36, "PBEsol": 1.87, "RPBE": 2.19}, {"member": "F as an interstitial", "r²SCAN": 1.83, "PBEsol": 1.71, "RPBE": 1.72}, {"member": "the Al interstitial", "note": "In the perfect crystal its lowest form is Al on Cu and what that has displaced, which in r²SCAN is 0.69 eV under the lowest listed one with no antisite. For the Al interstitial, at the interface: its highest hop along [010] moves 4 atoms at once, by 6.6 Å in all, in a cell only 8.5 Å wide, so its barrier may depend on that width.", "r²SCAN": 0.98, "PBEsol": 1.0, "RPBE": 1.02}, {"member": "the Cu interstitial", "r²SCAN": 1.12, "PBEsol": 0.87, "RPBE": 1.01}], "agreement": {"margin": 0.05, "all methods": {"on_each_member's_sign": {"agree": 8, "disagree": 0}, "on_each_pair's_order": {"agree": 23, "disagree": 3, "too_close_to_tell": 2}}, "PBEsol against r²SCAN": {"on_each_member's_sign": {"agree": 8, "disagree": 0}, "on_each_pair's_order": {"agree": 23, "disagree": 2, "too_close_to_tell": 3}, "mean_difference": -0.227, "mean_absolute_difference_as_percent_of_the_mean_size": 14.4, "mean_absolute_difference_in_changes_between_members_as_percent_of_their_mean_size": 27.7}, "RPBE against r²SCAN": {"on_each_member's_sign": {"agree": 8, "disagree": 0}, "on_each_pair's_order": {"agree": 24, "disagree": 0, "too_close_to_tell": 4}, "mean_difference": -0.146, "mean_absolute_difference_as_percent_of_the_mean_size": 9.7, "mean_absolute_difference_in_changes_between_members_as_percent_of_their_mean_size": 19.3}}}, {"quantity": "segregation energy of the lowest state, in eV (negative where it's bound)"}, {"quantity": "migration barrier in the easiest direction less the perfect crystal's, in eV"}, {"quantity": "activation energy of that mover's dilute flux in the easiest direction less the perfect crystal's, in eV (with the segregation energy counted)"}]}